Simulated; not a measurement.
{"material": "P2₁3 OsSi(100) on P-4m2 HgCdTe₂(001) [zincblende (100)]", "family": "junctions of semiconductors and insulators", "design": {"substrate": "HgCdTe2", "film": "OsSi", "fit": 1}, "method": "One abrupt interface between two stoichiometric slabs in vacuum, at 0 K, with the film strained to the substrate. Indices are on the axes of each space group's standard setting. Each crystal was relaxed beforehand in r²SCAN+rVV10 in VASP. The learned potential PET-MAD ranked its faces and endings, and with D3 chose the arrangement, and but for magnetic metals and some other magnets set the film's thinning and inner displacements and each slab's far face, which DFT holds as they are. r²SCAN+rVV10 in our DFT code (PAW, 480 eV, dipole correction) relaxed up to 6 Å on each side of the interface, and the same atoms of each slab alone, for up to three pairs of endings. The values are those of the pair with the highest work of separation less the cost of its two cuts, which is the potential's less what the bare slabs gain in DFT. A further search with PET-MAD and D3 then tried HgCdTe₂(001) with endings that keep alternate atoms of a plane, as on a chessboard. Its best pair of endings was relaxed in the same way, with its next if that was within 0.5 J/m², unless the potential put them over 1.5 J/m² behind the first search's best. They're ranked against single points of the first search's leading pair on that build, whose relaxed bare film they use where they share it. In that ranking the cuts' costs are from the bare slabs' DFT energies. Any lead of under 0.4 J/m² then counts as a tie, as does one against a further pair that rests on the cost of a slab whose two faces are unlike. Band edges are those of the unstrained bulk crystals in HSE06, plus any spin–orbit shift, lined up by the atoms' potentials in each slab's middle, and followed to the interface along any field there. The spin–orbit shifts of HgCdTe₂ are HSE06's own, on that build. They're how far the whole zone's edges move, against the mean potential, when the coupling is turned on. The spin–orbit shifts of OsSi are from r²SCAN in VASP.", "check_against_measurements": {"summary": "The valence offsets were compared with published measurements on 103 pairs, whatever face was measured, and the conduction offsets on 40, many of them derived from measured gaps. They were 0.91 and 0.93 eV off (root mean square). Half of the valence offsets were within 0.38 eV, but 19 missed by over 1 eV, and the worst by 3.9 eV. Sorted afterwards, those with a face that is said to be made neutral by a partly filled plane, or with a warning of a field, did no better than predicting no change, and those with a gap of over 6 eV were about 1.2 eV off. The work and the dipole are unchecked. About a fifth of the library was added after this comparison: most of its magnets, ordered alloys and semimetals, every crystal of over 24 atoms, and those with Pr, Nd or a noble gas.", "properties": {"valence offset": {"bar": "missed, with a mean error in a change of 0.92 eV, against a bar of 0.35 and 1.76 for predicting no change", "least_change_taken_as_resolved": "0.95 eV"}, "conduction offset": {"bar": "missed, with a mean error in a change of 0.70 eV, against a bar of 0.35 and 1.42 for predicting no change", "least_change_taken_as_resolved": "0.95 eV"}}}, "warnings": ["Under this face, HgCdTe₂'s ordered cell has planes with unlike shares of Hg and Cd, where a random alloy's are alike. So its bare levels and the values belong to this ordering and ending, and needn't be the alloy's.", "HgCdTe₂ is a small ordered cell, which stands for a crystal whose mixed atoms are usually disordered. Its gap and band edges may differ from a random one's by a few tenths of an eV.", "Nothing tests how far the two crystals would react in time, or whether this interface could be grown. Other faces, endings or oxygen contents can give very different values."], "caution": "Some of these results are doubtful; see the notes after them.", "substrate": {"formula": "HgCdTe2", "space_group": "P-4m2", "lattice_lengths_A": [4.609, 4.609, 6.555], "face": "(001)", "cells_in_the_ending": 2, "outer_planes_before_relaxing": "Hg, Te₂ at 1.6 Å", "on_the_relaxed_bare_face": "each element's outermost atom lies at a depth of 0.0 Å for Hg, 0.1 Å for Te and 1.8 Å for Cd", "hse06_gap_eV": 0.38, "r2scan_rvv10_gap_without_spin_orbit_coupling_eV": 0.29, "spin_orbit_coupling_included": true, "bare_ionisation_energy_eV": 5.03, "bare_electron_affinity_eV": 4.65}, "film": {"formula": "OsSi", "space_group": "P2_13", "lattice_lengths_A": [4.744, 4.744, 4.744], "face": "(100)", "cells_in_the_ending": 1, "outer_planes_before_relaxing": "OsSi, OsSi at 1.1 Å, OsSi at 2.5 Å", "on_the_relaxed_bare_face": "each element's outermost atom lies at a depth of 0.0 Å for Si and 0.1 Å for Os", "note": "The lattice lengths are the unstrained crystal's, and the bare levels the strained film's.", "hse06_gap_eV": 0.79, "r2scan_rvv10_gap_without_spin_orbit_coupling_eV": 0.62, "spin_orbit_coupling_included": true, "bare_ionisation_energy_eV": 5.03, "bare_electron_affinity_eV": 4.25}, "fit": "2 cells of OsSi(100) on 2 of HgCdTe₂(001), with [01-1] along [110], in 42.5 Å² and 112 atoms; the film is strained by −2.9% and −2.9% in the plane and +4.3% along its normal", "values": {"valence_offset_eV": 0.3, "conduction_offset_eV": 0.7, "work_of_separation_J_per_m2": 1.47, "shortest_distance_across_A": 2.65, "interface_dipole_eV": 0.3, "alignment": "staggered (type II), with the lower conduction edge in HgCdTe₂ and the higher valence edge in OsSi"}, "standard_errors": {"work_of_separation_J_per_m2": 0.11, "valence_offset_eV": 0.35, "conduction_offset_eV": 0.35, "interface_dipole_eV": 0.49}, "definitions": {"valence_offset_eV": "The film's valence edge less the substrate's.", "conduction_offset_eV": "The film's conduction edge less the substrate's.", "work_of_separation_J_per_m2": "The energy to part the interface into two relaxed slabs, with the film still strained.", "shortest_distance_across_A": "The shortest distance between an atom of the substrate and one of the film.", "interface_dipole_eV": "How far joining raises the film's levels against the substrate's, from where a common vacuum level puts them.", "standard_errors": "Rough allowances for tied endings, a field in a slab, charge in r²SCAN's bands or a semimetal's gap on the k-mesh. They aren't statistical, and leave out the method's own error."}, "search": ["the learned potential PET-MAD, with D3's dispersion, relaxed 32 placings in its first search and 48 more in its further one, and has a work of separation of 1.54 J/m² for the reported placing", "HgCdTe₂(001) is made neutral by a partly filled outer plane, and ends, before relaxing and in 2 cells of its face, in Hg, Te₂ at 1.6 Å", "OsSi ends, before relaxing and in one cell of its face, in OsSi, OsSi at 1.1 Å, OsSi at 2.5 Å", "HgCdTe₂'s indices are on its ordered cell's axes, and its (001) is the (100) face of its parent zincblende", "OsSi is chiral, and the search may have laid it in either hand"], "other_endings": null, "bonding": "shortest distance across 2.65 Å (Os–Te, the film's atom first); contacts within 1.17 times their covalent radii and 0.7 Å of both atoms' shortest: Os–Te 4.7 per nm² at 2.65–2.73 Å, Os–Hg 2.4 per nm² at 2.71 Å", "structure": {"cell_A": [[4.609, 4.609, 0.0], [-4.609, 4.609, 0.0], [0.0, 0.0, 64.0]], "symbols": "Hg Te Te Cd Cd Te Te Hg Hg Te Te Cd Cd Te Te Hg Hg Te Te Cd Cd Te Te Hg Hg Te Te Cd Cd Te Te Hg Os Si Si Os Os Si Si Os Os Si Si Os Os Si Si Os Os Si Si Os Os Si Si Os Os Si Si Os Os Si Si Os Os Si Si Os Os Si Si Os Os Si Si Os Os Si Si Os Os Si Si Os Os Si Si Os Os Si Si Os Os Si Si Os Os Si Si Os Os Si Si Os Os Si Si Os Os Si Si Os", "substrate_atoms": 32, "positions_from_the_learned_potential_A": [[0.0, 0.0, 7.66], [0.0, 6.58, 7.76], [-0.0, 2.63, 7.78], [-2.3, 6.91, 9.47], [2.3, 6.9, 9.47], [2.32, 4.6, 11.1], [-2.32, 4.6, 11.1], [0.0, 0.0, 12.75], [0.0, 4.61, 12.75], [-0.0, 6.91, 14.39], [0.0, 2.3, 14.39], [-2.3, 6.91, 16.03], [2.3, 6.91, 16.03], [2.3, 4.61, 17.66], [-2.3, 4.61, 17.66], [0.0, 0.0, 19.3], [0.0, 4.61, 19.3], [-0.0, 6.91, 20.95], [0.0, 2.3, 20.95], [-2.3, 6.91, 22.58], [2.3, 6.91, 22.58], [2.3, 4.61, 24.21], [-2.3, 4.61, 24.21], [0.0, 0.0, 25.86], [0.0, 4.61, 25.86], [0.05, 6.89, 27.51], [0.06, 2.32, 27.51], [-2.24, 6.79, 29.16], [-2.22, 2.43, 29.15], [2.74, 4.61, 30.68], [-2.94, 4.6, 30.8], [0.1, 4.68, 31.25], [0.55, 3.61, 56.3], [-3.2, 5.9, 56.34], [2.82, 3.69, 55.66], [-0.9, 1.3, 55.4], [1.49, 2.34, 54.05], [-4.08, 4.55, 53.95], [-0.9, 2.22, 53.15], [-1.86, 4.66, 52.94], [0.44, 3.51, 51.67], [-3.22, 5.95, 51.45], [2.84, 3.64, 50.72], [-0.81, 1.19, 50.47], [1.49, 2.38, 49.22], [-4.07, 4.54, 48.97], [-0.92, 2.24, 48.24], [-1.87, 4.69, 48.0], [0.43, 3.5, 46.74], [-3.22, 5.95, 46.5], [2.84, 3.64, 45.77], [-0.81, 1.19, 45.52], [1.49, 2.38, 44.27], [-4.07, 4.54, 44.02], [-0.92, 2.24, 43.29], [-1.87, 4.69, 43.05], [0.43, 3.5, 41.79], [-3.22, 5.95, 41.55], [2.84, 3.64, 40.82], [-0.81, 1.19, 40.57], [1.49, 2.38, 39.32], [-4.07, 4.54, 39.08], [-0.92, 2.24, 38.35], [-1.87, 4.68, 38.12], [0.44, 3.51, 36.85], [-3.21, 5.95, 36.61], [2.82, 3.64, 35.85], [-0.83, 1.22, 35.72], [1.4, 2.32, 34.39], [-4.09, 4.55, 34.04], [-0.92, 2.35, 33.46], [-1.74, 4.67, 33.22], [0.55, 8.22, 56.3], [1.41, 5.9, 56.34], [-1.78, 3.69, 55.66], [-0.9, 5.91, 55.4], [1.49, 6.95, 54.05], [0.53, 4.55, 53.95], [-0.9, 6.83, 53.15], [2.75, 4.66, 52.94], [0.44, 8.12, 51.67], [1.39, 5.95, 51.45], [-1.77, 3.64, 50.72], [-0.81, 5.8, 50.47], [1.49, 6.99, 49.22], [0.54, 4.54, 48.97], [-0.92, 6.85, 48.24], [2.74, 4.69, 48.0], [0.43, 8.11, 46.74], [1.39, 5.95, 46.5], [-1.77, 3.64, 45.77], [-0.81, 5.8, 45.52], [1.49, 6.99, 44.27], [0.54, 4.54, 44.02], [-0.92, 6.85, 43.29], [2.74, 4.69, 43.05], [0.43, 8.11, 41.79], [1.39, 5.95, 41.55], [-1.77, 3.64, 40.82], [-0.81, 5.8, 40.57], [1.49, 6.99, 39.32], [0.54, 4.54, 39.08], [-0.92, 6.85, 38.35], [2.74, 4.68, 38.12], [0.42, 8.13, 36.86], [1.39, 5.96, 36.62], [-1.79, 3.64, 35.86], [-0.84, 5.82, 35.7], [1.41, 6.95, 34.4], [0.53, 4.53, 34.13], [-0.91, 6.97, 33.47], [2.87, 4.66, 33.33]], "relaxed_positions_A": [[0.0, 0.0, 7.66], [0.0, 6.58, 7.76], [-0.0, 2.63, 7.78], [-2.3, 6.91, 9.47], [2.3, 6.9, 9.47], [2.32, 4.6, 11.1], [-2.32, 4.6, 11.1], [0.0, 0.0, 12.75], [0.0, 4.61, 12.75], [0.0, 6.91, 14.39], [0.0, 2.3, 14.39], [-2.3, 6.91, 16.03], [2.3, 6.91, 16.03], [2.3, 4.61, 17.66], [-2.3, 4.61, 17.66], [0.0, 0.0, 19.3], [0.0, 4.61, 19.3], [0.0, 6.91, 20.95], [0.0, 2.3, 20.95], [-2.3, 6.91, 22.58], [2.3, 6.91, 22.58], [2.3, 4.61, 24.21], [-2.3, 4.61, 24.21], [0.0, 0.0, 25.86], [0.0, 4.61, 25.86], [0.05, 6.89, 27.51], [0.07, 2.33, 27.5], [-2.24, 6.77, 29.17], [-2.22, 2.43, 29.14], [2.66, 4.61, 30.68], [-3.0, 4.58, 30.79], [0.01, 4.78, 31.16], [0.55, 3.61, 56.32], [-3.2, 5.9, 56.36], [2.82, 3.68, 55.68], [-0.9, 1.3, 55.42], [1.49, 2.33, 54.07], [-4.08, 4.55, 53.97], [-0.9, 2.22, 53.17], [-1.86, 4.66, 52.96], [0.43, 3.51, 51.68], [-3.22, 5.95, 51.47], [2.84, 3.64, 50.74], [-0.81, 1.19, 50.49], [1.49, 2.38, 49.24], [-4.07, 4.54, 48.99], [-0.92, 2.24, 48.26], [-1.87, 4.69, 48.02], [0.43, 3.5, 46.76], [-3.22, 5.95, 46.52], [2.84, 3.64, 45.79], [-0.81, 1.19, 45.54], [1.49, 2.38, 44.29], [-4.07, 4.54, 44.04], [-0.92, 2.24, 43.31], [-1.87, 4.69, 43.07], [0.43, 3.5, 41.81], [-3.22, 5.95, 41.57], [2.84, 3.64, 40.84], [-0.81, 1.19, 40.59], [1.49, 2.38, 39.34], [-4.07, 4.54, 39.09], [-0.93, 2.24, 38.33], [-1.86, 4.68, 38.12], [0.45, 3.52, 36.87], [-3.19, 5.97, 36.62], [2.85, 3.65, 35.79], [-0.81, 1.24, 35.73], [1.4, 2.31, 34.41], [-4.1, 4.56, 33.99], [-0.91, 2.32, 33.44], [-1.75, 4.67, 33.21], [0.55, 8.22, 56.32], [1.41, 5.9, 56.36], [-1.79, 3.68, 55.68], [-0.9, 5.91, 55.42], [1.49, 6.94, 54.07], [0.53, 4.55, 53.97], [-0.9, 6.82, 53.17], [2.75, 4.66, 52.96], [0.43, 8.12, 51.68], [1.39, 5.95, 51.47], [-1.77, 3.64, 50.74], [-0.81, 5.8, 50.49], [1.49, 6.99, 49.24], [0.54, 4.54, 48.99], [-0.92, 6.85, 48.26], [2.73, 4.69, 48.02], [0.43, 8.11, 46.76], [1.39, 5.95, 46.52], [-1.77, 3.64, 45.79], [-0.81, 5.8, 45.54], [1.49, 6.99, 44.29], [0.54, 4.54, 44.04], [-0.92, 6.85, 43.31], [2.73, 4.69, 43.07], [0.43, 8.11, 41.81], [1.39, 5.95, 41.57], [-1.77, 3.64, 40.84], [-0.81, 5.8, 40.59], [1.49, 6.99, 39.34], [0.54, 4.54, 39.09], [-0.92, 6.85, 38.34], [2.74, 4.68, 38.13], [0.43, 8.12, 36.88], [1.42, 5.97, 36.62], [-1.77, 3.65, 35.8], [-0.8, 5.82, 35.69], [1.41, 6.96, 34.41], [0.51, 4.52, 34.06], [-0.9, 6.96, 33.43], [2.84, 4.64, 33.33]], "largest_force_eV_per_A": 0.048}, "notes_on_the_results": {"warnings": ["HgCdTe₂'s bare levels, and so the dipole, are those of its partly filled plane, and may be far from a real surface's. So may the line-up, where the crystals hardly bond.", "Alone, the slab of OsSi has states deep in its gap, as a face that isn't fully reconstructed does. Its bare levels, the dipole and the work may therefore be far from a real surface's, and so may the line-up where the crystals hardly bond.", "In r²SCAN's narrower gaps the two crystals' bands overlap, so charge that passes between them may make the offsets too small.", "The joined cell has rearranged, moving an atom of Hg in HgCdTe₂ by 1.3 Å, and another search could end elsewhere.", "Alone, the slab of HgCdTe₂ has rearranged, moving an atom of Hg by 1.5 Å, much as in the joined cell. Its bare levels are that slab's, and the work is measured against it.", "Another arrangement ties with the reported one, so its values could have come first.", "A pair of endings that didn't go on to DFT is about as low in the potential, and the standard errors don't allow for it.", "The comparison with measurements had no search of the whole zone, and took every spin–orbit shift from r²SCAN, so it doesn't test how the edges of HgCdTe₂ are found here."], "why_null": "Values of other_endings that aren't known to be sound are left out."}, "run_times": ["structure search with the learned potential PET-MAD and D3 (112 atoms): 164 s on 16 vCPUs (Intel Xeon).", "r²SCAN+rVV10 potentials and edges of a bulk crystal in our DFT code, 2 runs (4 to 8 atoms): 4 to 5 s each on 16 vCPUs (AMD EPYC).", "HSE06 band edges of a bulk crystal in our DFT code, 2 runs (4 to 8 atoms): 7 to 8 s each on 16 vCPUs (AMD EPYC).", "r²SCAN+rVV10 relaxation of a slab in our DFT code, 3 runs (32 to 112 atoms): 34 to 453 s each on 16 vCPUs (AMD EPYC).", "r²SCAN+rVV10 single point of a slab in our DFT code, 3 runs (32 to 112 atoms): 34 to 174 s each on 16 vCPUs (AMD EPYC).", "structure search with the learned potential PET-MAD and D3 (112 atoms): 211 s on 16 vCPUs (Intel Xeon).", "r²SCAN+rVV10 single point of a slab in our DFT code, 4 runs (80 to 112 atoms): 203 to 479 s each on 16 vCPUs (Intel Xeon).", "r²SCAN+rVV10 single point of a slab in our DFT code, 3 runs (32 atoms): 58 to 83 s each on 8 vCPUs (AMD EPYC, Intel Xeon).", "potentials and band edges of a bulk crystal in our DFT code, in r²SCAN+rVV10, 2 runs (4 to 8 atoms): 7 to 10 s each on 16 vCPUs (Intel Xeon).", "r²SCAN+rVV10 relaxation of a slab in our DFT code, 2 runs (112 atoms): 691 to 745 s each on 32 vCPUs (Intel Xeon).", "r²SCAN+rVV10 relaxation of a slab in our DFT code, 2 runs (32 atoms): 64 to 65 s each on 16 vCPUs (AMD EPYC).", "energies of bare slabs, with their faces cut and relaxed, in the learned potential PET-MAD with D3, 2 runs (32 atoms): 22 to 26 s each on 4 vCPUs (AMD EPYC).", "HSE06 band edges of HgCdTe₂, at listed points and over the zone, in our DFT code (4 atoms): 13 s on 16 vCPUs (AMD EPYC).", "HSE06 band edges of HgCdTe₂ over the zone, without and with spin–orbit coupling, each started from r²SCAN, in our DFT code (4 atoms): 36 s on 16 vCPUs (Intel Xeon).", "HSE06 band edges of OsSi, at listed points and over the zone, in our DFT code (8 atoms): 15 s on 16 vCPUs (AMD EPYC)."]}